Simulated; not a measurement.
{"series": "Single impacts of an atom at 25 eV on bare TiN(100), along the normal, aimed at a point 0.1 Å from the highest Ti atom", "what_changes": "the projectile", "about": "These values are gathered from the members' own records, and the series may have further members that aren't given here. A pair of members is compared in the methods that have both. The methods disagree on it if two put it in opposite orders, each by more than any stated margin, and it's otherwise too close to tell if one is within that margin. Signs are counted likewise. A percentage is null where the mean size is within the margin. Agreement between methods doesn't show that they're right.", "quantities": [{"quantity": "the share of its energy that the projectile takes away, in %", "methods_and_checks": ["Each value is from one trajectory of a neutral atom into a slab at rest, by Born–Oppenheimer dynamics in VASP in the functional that is named. It hasn't been checked against measurements. The periodic cells are small, which can change what leaves and the damage. Such cells were tested against much larger ones with Ar, on a learned potential. Where either cell lost an atom off its top, both lost as many in about 70%. The counts of broken bonds differed by 28% of their mean. Bonds are judged by distance."], "members": [{"member": "H", "note": "In r²SCAN: The H is reflected, and keeps 23.46 eV (93.8% of its energy). Nothing else leaves within 73 fs. No bond is left broken or new. The share leaves out the H's loss to the metal's electrons, which may well be the larger. Its own record lists a doubt.", "r²SCAN": 93.8}, {"member": "O", "note": "In r²SCAN: The O is reflected, and keeps 10.31 eV (41.2% of its energy). Nothing else leaves within 169 fs. No bond is left broken or new. Its own record lists a doubt.", "r²SCAN": 41.2}, {"member": "F", "note": "In r²SCAN: The F is reflected, and keeps 6.71 eV (26.8% of its energy). Nothing else leaves within 180 fs. No bond is left broken or new.", "r²SCAN": 26.8}, {"member": "Cl", "note": "In r²SCAN: The Cl is reflected, and keeps 1.56 eV (6.2% of its energy). Nothing else leaves within 228 fs. No bond is left broken or new.", "r²SCAN": 6.2}, {"member": "Ar", "note": "In r²SCAN: The Ar is reflected, and keeps 3.14 eV (12.6% of its energy). Nothing else leaves within 239 fs. No bond is left broken or new.", "r²SCAN": 12.6}, {"member": "Kr", "note": "In r²SCAN: The Kr is reflected, and keeps 5.89 eV (23.6% of its energy). Nothing else leaves within 399 fs. No bond is left broken or new.", "r²SCAN": 23.6}, {"member": "Xe", "note": "In r²SCAN: The Xe is reflected, and keeps 7.29 eV (29.2% of its energy). Nothing else leaves within 304 fs. No bond is left broken or new.", "r²SCAN": 29.2}]}, {"quantity": "the projectile's greatest depth beneath the host's highest atom, in Å", "methods_and_checks": ["Each value is from one trajectory of a neutral atom into a slab at rest, by Born–Oppenheimer dynamics in VASP in the functional that is named. It hasn't been checked against measurements."], "members": [{"member": "H", "note": "Its own record lists a doubt.", "r²SCAN": -0.53}, {"member": "O", "note": "Its own record lists a doubt.", "r²SCAN": -0.86}, {"member": "F", "r²SCAN": -0.89}, {"member": "Cl", "r²SCAN": -1.13}, {"member": "Ar", "r²SCAN": -1.13}, {"member": "Kr", "r²SCAN": -1.07}, {"member": "Xe", "r²SCAN": -0.99}]}, {"quantity": "the greatest kinetic energy of any of the slab's atoms, in eV", "methods_and_checks": ["Each value is from one trajectory of a neutral atom into a slab at rest, by Born–Oppenheimer dynamics in VASP in the functional that is named. It hasn't been checked against measurements."], "members": [{"member": "H", "note": "Its own record lists a doubt.", "r²SCAN": 1.6}, {"member": "O", "note": "Its own record lists a doubt.", "r²SCAN": 14.38}, {"member": "F", "r²SCAN": 17.32}, {"member": "Cl", "r²SCAN": 17.34}, {"member": "Ar", "r²SCAN": 13.92}, {"member": "Kr", "r²SCAN": 10.76}, {"member": "Xe", "r²SCAN": 7.82}]}, {"quantity": "the potential energy at the step with the greatest force on the projectile, in eV", "methods_and_checks": ["Single points in VASP on structures from one r²SCAN trajectory for each member, counted from the slab at rest and the projectile far away. All the methods share those structures, and what an impact leaves is partly chance, so their agreement doesn't make a jump between members a trend. No such energy has been checked against a measurement."], "members": [{"member": "H", "note": "Its own record lists a doubt.", "r²SCAN": 24.36, "r²SCAN+rVV10": 24.34, "PBEsol": 24.25, "RPBE": 24.57}, {"member": "O", "note": "Its own record lists a doubt.", "r²SCAN": 20.14, "r²SCAN+rVV10": 20.06, "PBEsol": 19.6, "RPBE": 21.01}, {"member": "F", "r²SCAN": 19.25, "r²SCAN+rVV10": 19.15, "PBEsol": 18.63, "RPBE": 20.0}, {"member": "Cl", "r²SCAN": 16.46, "r²SCAN+rVV10": 16.26, "PBEsol": 15.6, "RPBE": 17.13}, {"member": "Ar", "r²SCAN": 15.79, "r²SCAN+rVV10": 15.59, "PBEsol": 14.93, "RPBE": 16.33}, {"member": "Kr", "r²SCAN": 11.93, "r²SCAN+rVV10": 11.69, "PBEsol": 11.13, "RPBE": 12.53}, {"member": "Xe", "r²SCAN": 9.99, "r²SCAN+rVV10": 9.67, "PBEsol": 9.07, "RPBE": 10.54}], "agreement": {"margin": 0.2, "all methods": {"on_each_member's_sign": {"agree": 7, "disagree": 0}, "on_each_pair's_order": {"agree": 21, "disagree": 0}}, "r²SCAN+rVV10 against r²SCAN": {"on_each_member's_sign": {"agree": 7, "disagree": 0}, "on_each_pair's_order": {"agree": 21, "disagree": 0}, "mean_difference": -0.166, "mean_absolute_difference_as_percent_of_the_mean_size": 1.0, "mean_absolute_difference_in_changes_between_members_as_percent_of_their_mean_size": 2.1}, "PBEsol against r²SCAN": {"on_each_member's_sign": {"agree": 7, "disagree": 0}, "on_each_pair's_order": {"agree": 21, "disagree": 0}, "mean_difference": -0.673, "mean_absolute_difference_as_percent_of_the_mean_size": 4.0, "mean_absolute_difference_in_changes_between_members_as_percent_of_their_mean_size": 5.3}, "RPBE against r²SCAN": {"on_each_member's_sign": {"agree": 7, "disagree": 0}, "on_each_pair's_order": {"agree": 21, "disagree": 0}, "mean_difference": 0.599, "mean_absolute_difference_as_percent_of_the_mean_size": 3.6, "mean_absolute_difference_in_changes_between_members_as_percent_of_their_mean_size": 4.0}}}]}